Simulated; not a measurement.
{"material": "Pnma Sr₃SiO(010) on P4/mbm RbAlF₄(001)", "family": "junctions of semiconductors and insulators", "design": {"substrate": "RbAlF4", "film": "Sr3SiO", "fit": 1}, "method": "One abrupt interface between two stoichiometric slabs in vacuum, at 0 K, with the film strained to the substrate. Indices are on the axes of each space group's standard setting. Each crystal was relaxed beforehand in r²SCAN+rVV10 in VASP. The learned potential PET-MAD ranked its faces and endings, and with D3 chose the arrangement, and but for magnetic metals and some other magnets set the film's thinning and inner displacements and each slab's far face, which DFT holds as they are. r²SCAN+rVV10 in our DFT code (PAW, 480 eV, dipole correction) relaxed up to 6 Å on each side of the interface, and the same atoms of each slab alone, for up to three pairs of endings. The values are those of the pair with the highest work of separation less the cost of its two cuts, which is the potential's less what the bare slabs gain in DFT. Band edges are those of the unstrained bulk crystals in HSE06, plus any spin–orbit shift from r²SCAN in VASP, lined up by the atoms' potentials in each slab's middle, and followed to the interface along any field there.", "check_against_measurements": {"summary": "The valence offsets were compared with published measurements on 103 pairs, whatever face was measured, and the conduction offsets on 40, many of them derived from measured gaps. They were 0.91 and 0.93 eV off (root mean square). Half of the valence offsets were within 0.38 eV, but 19 missed by over 1 eV, and the worst by 3.9 eV. Sorted afterwards, those with a face that is said to be made neutral by a partly filled plane, or with a warning of a field, did no better than predicting no change, and those with a gap of over 6 eV were about 1.2 eV off. The work and the dipole are unchecked. About a fifth of the library was added after this comparison: most of its magnets, ordered alloys and semimetals, every crystal of over 24 atoms, and those with Pr, Nd or a noble gas.", "properties": {"valence offset": {"bar": "missed, with a mean error in a change of 0.92 eV, against a bar of 0.35 and 1.76 for predicting no change", "least_change_taken_as_resolved": "0.95 eV"}, "conduction offset": {"bar": "missed, with a mean error in a change of 0.70 eV, against a bar of 0.35 and 1.42 for predicting no change", "least_change_taken_as_resolved": "0.95 eV"}}}, "warnings": ["Nothing tests how far the two crystals would react in time, or whether this interface could be grown. Other faces, endings or oxygen contents can give very different values."], "caution": "Some of these results are doubtful; see the notes after them.", "substrate": {"formula": "RbAlF4", "space_group": "P4/mbm", "lattice_lengths_A": [5.074, 5.074, 6.233], "face": "(001)", "cells_in_the_ending": 1, "outer_planes_before_relaxing": "Rb, F₂ at 1.4 Å (the cut goes through a plane of Rb₂, and leaves it partly filled, with Rb)", "on_the_relaxed_bare_face": "each element's outermost atom lies at a depth of 0.0 Å for Rb, 0.8 Å for F and 2.6 Å for Al", "hse06_gap_eV": 9.66, "r2scan_rvv10_gap_without_spin_orbit_coupling_eV": 8.23, "spin_orbit_coupling_included": true, "bare_ionisation_energy_eV": 7.39, "bare_electron_affinity_eV": -2.26}, "film": {"formula": "Sr3SiO", "space_group": "Pnma", "lattice_lengths_A": [7.107, 10.057, 7.12], "face": "(010)", "cells_in_the_ending": 1, "outer_planes_before_relaxing": "Sr₂O, Sr₂Si₂ at 2.5 Å (the cut goes through a plane of Sr₄O₂, and leaves it partly filled, with Sr₂O)", "on_the_relaxed_bare_face": "each element's outermost atom lies at a depth of 0.0 Å for Sr, 0.3 Å for O and 2.9 Å for Si", "note": "The lattice lengths are the unstrained crystal's, and the bare levels the strained film's.", "hse06_gap_eV": 0.68, "r2scan_rvv10_gap_without_spin_orbit_coupling_eV": 0.47, "spin_orbit_coupling_included": true, "bare_ionisation_energy_eV": 2.45, "bare_electron_affinity_eV": 1.77}, "fit": "1 cell of Sr₃SiO(010) on 2 of RbAlF₄(001), with [100] along [110], in 51.5 Å² and 122 atoms; the film is strained by +1.0% and +0.8% in the plane and −0.3% along its normal", "values": {"valence_offset_eV": 8.34, "conduction_offset_eV": -0.64, "work_of_separation_J_per_m2": 0.6, "shortest_distance_across_A": 2.5, "interface_dipole_eV": 3.4, "alignment": "straddling (type I), with the lower conduction edge in Sr₃SiO and the higher valence edge in Sr₃SiO"}, "standard_errors": {"valence_offset_eV": 0.09, "conduction_offset_eV": 0.09, "interface_dipole_eV": 0.09}, "definitions": {"valence_offset_eV": "The film's valence edge less the substrate's.", "conduction_offset_eV": "The film's conduction edge less the substrate's.", "work_of_separation_J_per_m2": "The energy to part the interface into two relaxed slabs, with the film still strained.", "shortest_distance_across_A": "The shortest distance between an atom of the substrate and one of the film.", "interface_dipole_eV": "How far joining raises the film's levels against the substrate's, from where a common vacuum level puts them.", "standard_errors": "Rough allowances for tied endings, a field in a slab, charge in r²SCAN's bands or a semimetal's gap on the k-mesh. They aren't statistical, and leave out the method's own error."}, "search": ["the learned potential PET-MAD, with D3's dispersion, relaxed 32 placings, and has a work of separation of 0.78 J/m² for this one", "RbAlF₄ ends, before relaxing and in one cell of its face, in Rb, F₂ at 1.4 Å (the cut goes through a plane of Rb₂, and leaves it partly filled, with Rb)", "Sr₃SiO ends, before relaxing and in one cell of its face, in Sr₂O, Sr₂Si₂ at 2.5 Å (the cut goes through a plane of Sr₄O₂, and leaves it partly filled, with Sr₂O)"], "other_endings": [], "bonding": "shortest distance across 2.50 Å (Sr–F, the film's atom first); contacts within 1.17 times their covalent radii and 0.7 Å of both atoms' shortest: Sr–F 9.7 per nm² at 2.50–2.75 Å, O–Rb 1.9 per nm² at 2.64 Å, Sr–Rb 1.9 per nm² at 3.61 Å, Si–Rb 1.9 per nm² at 3.66 Å", "structure": {"cell_A": [[5.074, 5.074, 0.0], [-5.074, 5.074, 0.0], [0.0, 0.0, 57.6]], "symbols": "Rb F F Al Al F F F F F F Rb Rb F F Al Al F F F F F F Rb Rb F F Al Al F F F F F F Rb Rb F F Al Al F F F F F F Rb Rb F F Al Al F F F F F F Rb Rb F F Al Al F F F F F F Rb O Sr Sr Sr Sr Si Si Sr Sr O O Sr Sr Sr Sr Si Si Sr Sr O O Sr Sr Sr Sr Si Si Sr Sr O O Sr Sr Sr Sr Si Si Sr Sr O O Sr Sr Sr Sr Si Si Sr Sr O", "substrate_atoms": 72, "positions_from_the_learned_potential_A": [[-0.01, 2.53, 7.03], [5.06, 5.07, 7.83], [2.53, 2.54, 7.83], [5.07, 5.07, 9.6], [2.53, 2.54, 9.6], [-1.02, 6.59, 9.59], [1.01, 3.55, 9.6], [3.56, 4.04, 9.61], [-3.58, 6.1, 9.6], [5.07, 5.08, 11.36], [2.53, 2.53, 11.36], [0.0, 2.54, 12.74], [-2.54, 5.07, 12.74], [0.0, 0.0, 14.1], [2.54, 2.54, 14.1], [0.0, 0.0, 15.86], [2.54, 2.54, 15.86], [-1.02, 6.59, 15.86], [1.02, 3.56, 15.86], [3.56, 4.05, 15.86], [-3.56, 6.1, 15.86], [0.0, 0.0, 17.62], [2.54, 2.54, 17.62], [0.0, 2.54, 18.98], [-2.54, 5.07, 18.98], [-0.01, 9.85, 20.49], [-2.33, 7.77, 20.52], [-5.03, 5.11, 22.19], [-2.48, 7.56, 22.24], [-0.97, 6.51, 22.32], [1.11, 3.51, 22.27], [3.66, 3.98, 22.58], [-3.49, 6.08, 21.98], [0.03, 0.53, 23.89], [-2.53, 7.37, 24.06], [-1.32, 3.68, 25.45], [-0.01, 7.61, 7.03], [-0.01, 5.07, 7.83], [2.53, 7.61, 7.83], [-0.01, 5.07, 9.6], [2.53, 7.61, 9.6], [-1.02, 1.52, 9.59], [1.01, 8.63, 9.6], [-1.51, 4.04, 9.61], [1.5, 6.1, 9.6], [-0.0, 5.08, 11.36], [2.53, 7.61, 11.36], [0.0, 7.61, 12.74], [2.54, 5.07, 12.74], [0.0, 5.07, 14.1], [-2.54, 2.54, 14.1], [0.0, 5.07, 15.86], [-2.54, 2.54, 15.86], [-1.02, 1.52, 15.86], [1.02, 8.63, 15.86], [-1.52, 4.05, 15.86], [1.52, 6.1, 15.86], [0.0, 5.07, 17.62], [-2.54, 2.54, 17.62], [0.0, 7.61, 18.98], [2.54, 5.07, 18.98], [-0.22, 4.83, 20.49], [-2.61, 2.85, 20.47], [0.06, 4.97, 22.19], [2.54, 7.56, 22.15], [-1.05, 1.47, 21.87], [1.06, 8.66, 22.54], [-1.42, 3.92, 22.57], [1.48, 6.07, 21.84], [0.36, 5.17, 23.96], [2.45, 7.09, 23.87], [2.94, 4.9, 25.3], [-4.08, 4.19, 50.57], [1.07, 1.29, 50.33], [-1.09, 8.68, 50.38], [0.95, 4.51, 48.29], [-3.14, 3.52, 48.55], [3.77, 6.16, 48.26], [-1.48, 6.43, 48.22], [-1.2, 8.76, 46.14], [1.03, 1.42, 46.16], [1.25, 4.02, 45.83], [-3.74, 3.95, 45.76], [-1.26, 4.29, 45.48], [1.61, 6.54, 45.48], [1.56, 3.67, 43.3], [-4.09, 4.25, 43.3], [-1.16, 1.57, 43.3], [-1.13, 6.61, 43.3], [1.56, 6.53, 41.08], [-1.23, 4.25, 41.08], [-3.77, 3.99, 40.79], [1.31, 3.99, 40.79], [1.05, 1.46, 40.5], [-1.23, 8.81, 40.5], [1.05, 4.31, 38.29], [-3.45, 3.74, 38.28], [-1.31, 1.35, 38.29], [-1.33, 6.45, 38.29], [-1.23, 8.81, 36.07], [1.05, 1.46, 36.07], [1.31, 3.99, 35.78], [-3.77, 3.99, 35.78], [-1.23, 4.25, 35.49], [1.56, 6.53, 35.49], [1.56, 3.67, 33.27], [-4.09, 4.25, 33.27], [-1.16, 1.57, 33.27], [-1.13, 6.61, 33.27], [1.63, 6.54, 31.11], [-1.25, 4.24, 30.94], [-3.78, 3.97, 30.82], [1.32, 4.02, 30.75], [1.1, 1.42, 30.39], [-1.21, 8.8, 30.48], [1.1, 4.41, 28.34], [1.37, 8.51, 28.18], [-1.26, 1.4, 28.39], [-1.33, 6.5, 28.11], [0.06, 7.47, 24.79], [-3.82, 6.2, 26.04], [-3.91, 3.96, 25.94]], "relaxed_positions_A": [[-0.01, 2.53, 7.03], [5.06, 5.07, 7.83], [2.53, 2.54, 7.83], [5.07, 5.07, 9.6], [2.53, 2.54, 9.6], [-1.02, 6.59, 9.59], [1.01, 3.55, 9.6], [3.56, 4.04, 9.61], [-3.58, 6.1, 9.6], [5.07, 5.08, 11.36], [2.53, 2.53, 11.36], [0.0, 2.54, 12.74], [-2.54, 5.07, 12.74], [0.0, 0.0, 14.1], [2.54, 2.54, 14.1], [0.0, 0.0, 15.86], [2.54, 2.54, 15.86], [-1.02, 6.59, 15.86], [1.02, 3.56, 15.86], [3.56, 4.05, 15.86], [-3.56, 6.1, 15.86], [0.0, 0.0, 17.62], [2.54, 2.54, 17.62], [0.0, 2.54, 18.98], [-2.54, 5.07, 18.98], [-0.01, 9.93, 20.4], [-2.36, 7.73, 20.42], [-5.04, 5.11, 22.13], [-2.49, 7.57, 22.17], [-0.98, 6.54, 22.22], [1.09, 3.53, 22.14], [3.63, 4.01, 22.41], [-3.51, 6.09, 21.92], [0.03, 0.44, 23.83], [-2.54, 7.42, 23.96], [-1.29, 3.67, 25.41], [-0.01, 7.61, 7.03], [-0.01, 5.07, 7.83], [2.53, 7.61, 7.83], [-0.01, 5.07, 9.6], [2.53, 7.61, 9.6], [-1.02, 1.52, 9.59], [1.01, 8.63, 9.6], [-1.51, 4.04, 9.61], [1.5, 6.1, 9.6], [-0.0, 5.08, 11.36], [2.53, 7.61, 11.36], [0.0, 7.61, 12.74], [2.54, 5.07, 12.74], [0.0, 5.07, 14.1], [-2.54, 2.54, 14.1], [0.0, 5.07, 15.86], [-2.54, 2.54, 15.86], [-1.02, 1.52, 15.86], [1.02, 8.63, 15.86], [-1.52, 4.05, 15.86], [1.52, 6.1, 15.86], [0.0, 5.07, 17.62], [-2.54, 2.54, 17.62], [0.0, 7.61, 18.98], [2.54, 5.07, 18.98], [-0.2, 4.89, 20.39], [-2.56, 2.82, 20.38], [0.05, 5.01, 22.12], [2.53, 7.58, 22.09], [-1.05, 1.49, 21.84], [1.05, 8.66, 22.37], [-1.44, 3.95, 22.45], [1.48, 6.09, 21.73], [0.36, 5.19, 23.85], [2.41, 7.14, 23.78], [2.89, 4.92, 25.24], [-4.02, 4.15, 50.53], [1.13, 1.24, 50.28], [-1.02, 8.63, 50.34], [1.02, 4.46, 48.24], [-3.08, 3.48, 48.51], [3.84, 6.11, 48.21], [-1.42, 6.38, 48.18], [-1.13, 8.71, 46.1], [1.09, 1.37, 46.11], [1.31, 3.97, 45.78], [-3.67, 3.9, 45.72], [-1.19, 4.24, 45.43], [1.67, 6.5, 45.44], [1.62, 3.62, 43.25], [-4.03, 4.2, 43.25], [-1.09, 1.52, 43.25], [-1.07, 6.57, 43.25], [1.62, 6.48, 41.04], [-1.17, 4.21, 41.04], [-3.71, 3.95, 40.75], [1.37, 3.94, 40.75], [1.11, 1.41, 40.46], [-1.17, 8.76, 40.46], [1.11, 4.27, 38.24], [-3.39, 3.69, 38.24], [-1.24, 1.3, 38.24], [-1.27, 6.4, 38.24], [-1.17, 8.76, 36.02], [1.11, 1.41, 36.03], [1.37, 3.94, 35.74], [-3.71, 3.95, 35.74], [-1.17, 4.21, 35.45], [1.62, 6.48, 35.44], [1.62, 3.62, 33.23], [-4.03, 4.2, 33.23], [-1.09, 1.52, 33.23], [-1.07, 6.57, 33.23], [1.61, 6.5, 31.11], [-1.19, 4.11, 30.96], [-3.71, 3.93, 30.76], [1.38, 3.99, 30.71], [1.23, 1.38, 30.39], [-1.15, 8.85, 30.44], [1.14, 4.34, 28.34], [1.48, 8.54, 28.2], [-1.16, 1.4, 28.38], [-1.29, 6.5, 28.05], [0.03, 7.42, 24.93], [-3.84, 6.17, 26.04], [-3.86, 3.94, 25.93]], "largest_force_eV_per_A": 0.03}, "notes_on_the_results": {"warnings": ["The slab of RbAlF₄ carries a field, by which its levels are put 0.58 eV lower at the interface than in its middle. The values are less sure for that.", "RbAlF₄'s bare levels, and so the dipole, are those of its partly filled plane, and may be far from a real surface's. So may the line-up, where the crystals hardly bond.", "Alone, the slab of Sr₃SiO has states deep in its gap, as a face that isn't fully reconstructed does. Its bare levels, the dipole and the work may therefore be far from a real surface's, and so may the line-up where the crystals hardly bond.", "The joined cell has rearranged, moving an atom of Rb in RbAlF₄ by 1.9 Å and an atom of Sr in Sr₃SiO by 2.1 Å, and another search could end elsewhere.", "Alone, the slab of Sr₃SiO has rearranged, moving an atom of Sr by 1.7 Å. Its bare levels are that slab's, and the work is measured against it."]}, "run_times": ["structure search with the learned potential PET-MAD and D3 (122 atoms): 477 s on 16 vCPUs (AMD EPYC).", "r²SCAN+rVV10 potentials and edges of a bulk crystal in our DFT code, 2 runs (12 to 20 atoms): 7 to 8 s each on 16 vCPUs (AMD EPYC).", "HSE06 band edges of a bulk crystal in our DFT code (12 atoms): 9 s on 16 vCPUs (AMD EPYC).", "HSE06 band edges of a bulk crystal in our DFT code (20 atoms): 11 s on 60 vCPUs (AMD EPYC).", "r²SCAN+rVV10 relaxation of a slab in our DFT code, 2 runs (50 to 122 atoms): 201 to 839 s each on 16 vCPUs (AMD EPYC, Intel Xeon).", "r²SCAN+rVV10 single point of a slab in our DFT code, 2 runs (50 to 122 atoms): 193 to 1,386 s each on 16 vCPUs (Intel Xeon).", "r²SCAN+rVV10 relaxation of a slab in our DFT code (72 atoms): 27 s on 16 vCPUs (AMD EPYC).", "r²SCAN+rVV10 single point of a slab in our DFT code (72 atoms): 35 s on 16 vCPUs (AMD EPYC)."]}